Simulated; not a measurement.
{"formula": "LuAl3(BO3)4", "space_group": "R32", "property": "Bader charges", "method": {"name": "r²SCAN, with Bader's analysis of the density", "program": "our DFT code", "known_error": "In our tests on over 100 crystals, our DFT code's and VASP's mean charges of an element differed by 0.01 e in the median, and by about 0.3 e at most, in perchlorates, where our DFT code's match a calculation with all the electrons."}, "notes": ["Sites are numbered by element in the order of the structure's list, and are given only where an element's atoms differ by 0.05 e or more.", "A Bader charge is not an oxidation state: in a salt it's usually smaller, and in an alloy it also counts how the atoms share the space.", "Our own script averages the atoms' charges, and gives any maximum of the density on a bond between two like atoms of a non-metal or metalloid to those atoms.", "The remaining notes are on the crystal's structure and ground state.", "The gap in r²SCAN is typically 20 to 30% too narrow, by our tests."], "values": {"mean_charges_e": {"Lu": 2.29, "Al": 2.61, "B": 2.43, "O": -1.65}, "charges_of_unlike_sites_e": {"O1": -1.68, "O2": -1.68, "O3": -1.63}, "mean_basin_volumes_Å3": {"Lu": 12.1, "Al": 3.2, "B": 1.4, "O": 12.6}}, "structure": {"cell": {"a": 9.263, "c": 7.187}, "sites": [["Lu", "3a", 0, 0, 0], ["Al", "9d", 0.4445, 0, 0], ["B", "3b", 0, 0, 0.5], ["B", "9e", 0.556, 0, 0.5], ["O", "9e", 0.1488, 0, 0.5], ["O", "9e", 0.4079, 0, 0.5], ["O", "18f", 0.0326, 0.8173, 0.186]], "relaxed_in": "r²SCAN", "starting_structure": "a guess, made by putting other elements into another crystal's structure, and relaxing or resizing it with learned potentials"}, "ground_state": {"method": "r²SCAN", "program": "our DFT code", "energy_above_hull_meV_per_atom": 0, "magnetic_order": "none"}, "run_times": {"this_property": ["Our DFT code, r²SCAN single point with Bader charges (20 atoms, 208 k-points): 45 s on 4 vCPUs (Intel Xeon)."]}}